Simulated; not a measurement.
{"subject": "Diffusion of the Si interstitial along the coincidence interface of Si-terminated CoSi2(111) with β-Si3N4(0001)", "series": ["Interstitials diffusing along the coincidence interface of Si-terminated CoSi2(111) with β-Si3N4(0001), in which the moving element changes", "Diffusion of the Si interstitial along interfaces of CoSi2 (fluorite), in which the liner or cap changes"], "method": "Plane-wave PAW r²SCAN, at a cutoff of 510 eV, with no spin–orbit coupling, zero-point energy, tunnelling or entropy. The periodic cell has 116 sites and one defect, 7.5 Å from its images. Its size is fixed, as are the atoms at its second interface, 15.3 Å away through the CoSi2 and 12.0 Å on the other side. The perfect crystal's cell has 96 sites, and meshes that are about as dense. A learned potential proposed the defect's forms and the hops between them, some of several atoms at once, from 4.5 Å into the CoSi2, where heights are negative, to 1.0 Å beyond the interface. Any Si site of the Si3N4 in that zone counted as the wire's do. An optimiser of ours then relaxed on r²SCAN's forces the forms that might be lowest, and the forms and saddles of the lowest routes, aiming at 0.03 eV/Å, on 6 k-points and with a Gaussian smearing of 0.25 eV. Those runs had no spin. Each relaxed hop was traced from end to end, in steps that move no atom by more than about 1 Å, so a short one may have no points but its ends and its top. No frequencies were calculated. Each energy is a single point on 42 k-points, with a search for lower electronic states, extrapolated from a smearing of 0.15 eV. There the program solves a few k-points and interpolates to the rest, and the search's trials take a coarser mesh. The other methods are such single points on r²SCAN's deciding structures, on 42 k-points, scaled to their own volume of CoSi2: PBEsol (480 eV, lengths × 0.9993) and RPBE (480 eV, lengths × 1.0144). Lengths, charges and moments are r²SCAN's. A route is a chain of hops that carries the defect on without end, at least partly along the named direction, and its migration barrier is its highest point over that defect's lowest form. Forms with Si on the other element's site, beside an extra atom of that, were sought too, and a barrier counts from one if it's lowest. Hops to them weren't sought systematically, though any that turned up count, and that atom wasn't followed away. The clean interface has the crystal's composition, and a strongly bound defect may mean that a real one doesn't. Each migration barrier counts from the lowest state in its own cell, so where the interface binds the mover it can have a higher one than the crystal and still carry more.", "known_errors": "In random cases without a gap, a second search, twice as hard and on another potential, changed the easiest direction's value by 0.03 eV on average (2% of the mean value), and by over 0.1 eV in 4 of 32, and the other direction's by 0.02 eV on average (1% of the mean value), and by over 0.1 eV in 3 of 32. In tests, mostly of metals' grain boundaries, a new search in a cell of about twice the area changed the easiest direction's value by 0.15 eV on average (8% of the mean value), and by over 0.1 eV in 7 of 12, and the other direction's by 0.13 eV on average (6% of the mean value), and by over 0.1 eV in 3 of 11. One ordered boundary or interface at 0 K isn't a real one, which is more disordered and has many routes. ", "lab_check": "This sort missed its lab check, of activation energies along wires' interfaces. Differences between liners or caps were off by 0.39 eV, or 128% of their measured size. Real liners and caps are often amorphous, and ours are crystals.", "clean_interface": {"method": "r²SCAN", "surface_cells_of_wire_and_partner": [4, 1], "angle_between_their_shortest_lattice_vectors_deg": 0.0, "wire_strain_percent": 0, "partner_principal_strains_percent": [-1.2, -1.2], "wire_thickness_A": 15.3, "partner_thickness_A": 11.9, "wire_atoms_in_a_full_layer": 12, "wire_atoms_added_at_the_interface": 0, "wires_outer_layers": [{"atoms": 12, "spacing_from_the_partners_first_layer_A": 2.38}], "pairs_across_the_interface": {"Co-N": {"shortest_A": 2.93}, "Co-Si": {"shortest_A": 2.3, "within_2.84_A": {"pairs_per_nm2": 6.1, "mean_A": 2.3}}, "Si-N": {"shortest_A": 1.77, "within_2.18_A": {"pairs_per_nm2": 8.2, "mean_A": 1.8}}, "Si-Si": {"shortest_A": 2.6, "within_2.66_A": {"pairs_per_nm2": 6.1, "mean_A": 2.6}}}, "a_layer_of_the_wire": "It has 3 planes, over which its values are means. The outermost plane is 1.64 Å from the partner's first layer.", "work_of_parting_one_layer_within_the_wire_J_m2": 3.13, "found_by": "learned potentials' searches over translations and the number of the wire's formula units, with the lowest forms relaxed in r²SCAN. The orientation and termination were chosen, and the interface was kept sharp."}, "doubts": ["Some of these results are doubtful; see the notes after them."], "in_the_perfect_crystal": [{"defect": "the Si interstitial", "searched": {"PET-MAD": {"starts": 61, "forms": 1, "paths": 4}, "r²SCAN": {"forms": 4, "paths": 1}}, "forms": [{"form": "A", "antisites": ["Si on Co"], "atoms_between_sites": ["Co"], "Si_atom_farthest_off_a_site": {"neighbours_A": {"Si": [2.44, 2.45, 2.45, 2.45, 2.45, 2.46, 2.46, 2.46]}, "next_atom_beyond_those_A": 3.72, "Voronoi_volume_A3": 12.7, "from_the_nearest_Si_site_A": 2.3, "Bader_charge_e": -0.79}, "host_atoms_well_off_their_sites": 2, "over_the_lowest_form_eV": {"r²SCAN": 0.0}}, {"form": "B", "antisites": ["Si on Co"], "atoms_between_sites": ["Co"], "Si_atom_farthest_off_a_site": {"neighbours_A": {"Co": [2.23], "Si": [2.41, 2.41, 2.41, 2.42, 2.58, 2.58, 2.59, 2.59]}, "next_atom_beyond_those_A": 3.72, "Voronoi_volume_A3": 12.5, "from_the_nearest_Si_site_A": 2.28, "Bader_charge_e": -0.43}, "host_atoms_well_off_their_sites": 2, "over_the_lowest_form_eV": {"r²SCAN": 0.09}}, {"form": "C", "atoms_between_sites": ["Si"], "Si_atom_farthest_off_a_site": {"neighbours_A": {"Si": [2.47, 2.47, 2.47, 2.47, 2.47, 2.48, 2.48, 2.48], "Co": [2.54, 2.54, 2.54, 2.54, 2.54, 2.55]}, "next_atom_beyond_those_A": 4.4, "Voronoi_volume_A3": 10.5, "from_the_nearest_Si_site_A": 2.3, "Bader_charge_e": 0.46}, "host_atoms_well_off_their_sites": 1, "over_the_lowest_form_eV": {"r²SCAN": 0.97}}], "main_hops": [{"hop": 1, "between_forms": ["C", "C"], "atoms_that_move_A": [["Si", 2.25], ["Si", 2.25]], "Si_at_the_top": {"neighbours_A": {"Co": [2.12, 2.23, 2.23], "Si": [2.2, 2.3, 2.3]}, "next_atom_beyond_those_A": 2.6, "Voronoi_volume_A3": 11.8}, "top_over_its_two_ends_eV": {"r²SCAN": [2.06, 2.06]}, "top_over_the_lowest_form_eV": {"r²SCAN": 3.03}}], "lowest_route_in_any_direction": {"hops_in_a_repeat": 1, "repeat_A": 3.76, "highest_hop": 1, "migration_barrier_eV": {"r²SCAN": 3.03, "PBEsol": 2.79, "RPBE": 2.61}}}], "at_the_interface": [{"defect": "the Si interstitial", "searched": {"PET-MAD": {"starts": 222, "forms": 20, "paths": 425}, "r²SCAN": {"forms": 9, "paths": 3, "further_tops_looked_at": 21}}, "forms": [{"form": "A", "antisites": ["Si on Co"], "atoms_between_sites": ["Co"], "Si_atom_farthest_off_a_site": {"height_A": -1.41, "neighbours_A": {"Si": [2.42, 2.46, 2.46, 2.47, 2.47, 2.48, 2.52]}, "next_atom_beyond_those_A": 3.33, "Voronoi_volume_A3": 14.9, "from_the_nearest_Si_site_A": 2.27, "Bader_charge_e": -0.42}, "host_atoms_well_off_their_sites": 2, "over_the_lowest_form_eV": {"r²SCAN": 0.0}}, {"form": "B", "antisites": ["Si on Co"], "atoms_between_sites": ["Co"], "Si_atom_farthest_off_a_site": {"height_A": -1.32, "neighbours_A": {"Si": [2.42, 2.42, 2.42, 2.45, 2.5, 2.5, 2.5]}, "next_atom_beyond_those_A": 3.28, "Voronoi_volume_A3": 14.8, "from_the_nearest_Si_site_A": 2.25, "Bader_charge_e": -0.41}, "host_atoms_well_off_their_sites": 2, "over_the_lowest_form_eV": {"r²SCAN": 0.08}}, {"form": "C", "antisites": ["Si on Co"], "atoms_between_sites": ["Co"], "Si_atom_farthest_off_a_site": {"height_A": -1.4, "neighbours_A": {"Co": [2.17], "Si": [2.3, 2.31, 2.34]}, "next_atom_beyond_those_A": 2.64, "Voronoi_volume_A3": 15.2, "from_the_nearest_Si_site_A": 2.0, "Bader_charge_e": 0.28}, "host_atoms_well_off_their_sites": 2, "over_the_lowest_form_eV": {"r²SCAN": 0.46}}, {"form": "D", "atoms_between_sites": ["Co", "Si", "Si"], "Si_atom_farthest_off_a_site": {"height_A": -0.37, "neighbours_A": {"N": [1.72]}, "next_atom_beyond_those_A": 2.19, "Voronoi_volume_A3": 10.9, "from_the_nearest_Si_site_A": 1.49}, "host_atoms_well_off_their_sites": 3, "over_the_lowest_form_eV": {"r²SCAN": 0.65}}, {"form": "E", "atoms_between_sites": ["Co", "Si", "Si"], "Si_atom_farthest_off_a_site": {"height_A": -0.37, "neighbours_A": {"N": [1.72]}, "next_atom_beyond_those_A": 2.19, "Voronoi_volume_A3": 10.9, "from_the_nearest_Si_site_A": 1.49}, "host_atoms_well_off_their_sites": 3, "over_the_lowest_form_eV": {"r²SCAN": 0.66}}, {"form": "F", "atoms_between_sites": ["Co", "Si", "Si"], "Si_atom_farthest_off_a_site": {"height_A": 0.35, "neighbours_A": {"N": [1.73, 1.9], "Co": [2.05]}, "next_atom_beyond_those_A": 2.44, "Voronoi_volume_A3": 11.3, "from_the_nearest_Si_site_A": 1.91, "Bader_charge_e": 1.62}, "host_atoms_well_off_their_sites": 3, "over_the_lowest_form_eV": {"r²SCAN": 0.97}}, {"form": "G", "atoms_between_sites": ["Si"], "Si_atom_farthest_off_a_site": {"height_A": 0.36, "neighbours_A": {"N": [1.74, 1.89], "Co": [2.07]}, "next_atom_beyond_those_A": 2.39, "Voronoi_volume_A3": 11.3, "from_the_nearest_Si_site_A": 1.94, "Bader_charge_e": 1.56}, "host_atoms_well_off_their_sites": 1, "over_the_lowest_form_eV": {"r²SCAN": 0.97}}, {"form": "H", "atoms_between_sites": ["Si"], "Si_atom_farthest_off_a_site": {"height_A": -0.29, "neighbours_A": {"Si": [2.3, 2.5, 2.5, 2.5, 2.76, 2.76, 2.76], "Co": [2.37, 2.37, 2.37], "N": [2.85, 2.85, 2.85]}, "next_atom_beyond_those_A": 3.48, "Voronoi_volume_A3": 13.0, "from_the_nearest_Si_site_A": 1.96, "Bader_charge_e": 0.16}, "host_atoms_well_off_their_sites": 1, "over_the_lowest_form_eV": {"r²SCAN": 1.3}}, {"form": "I", "atoms_between_sites": ["Si"], "Si_atom_farthest_off_a_site": {"height_A": -3.25, "neighbours_A": {"Si": [2.34, 2.36, 2.41, 2.46, 2.52, 2.61, 2.61, 2.7], "Co": [2.35, 2.38, 2.38, 2.42, 2.53]}, "next_atom_beyond_those_A": 3.32, "Voronoi_volume_A3": 10.2, "from_the_nearest_Si_site_A": 2.03, "Bader_charge_e": 0.41}, "host_atoms_well_off_their_sites": 1, "over_the_lowest_form_eV": {"r²SCAN": 1.55}}], "main_hops": [{"hop": 1, "between_forms": ["G", "E"], "atoms_that_move_A": [["Si", 1.28]], "Si_at_the_top": {"height_A": 0.08, "neighbours_A": {"N": [1.7]}, "next_atom_beyond_those_A": 2.08, "Voronoi_volume_A3": 11.8, "Bader_charge_e": 1.27}, "top_over_its_two_ends_eV": {"r²SCAN": [0.33, 0.64]}, "top_over_the_lowest_form_eV": {"r²SCAN": 1.3}}, {"hop": 2, "between_forms": ["G", "G"], "atoms_that_move_A": [["Si", 1.18]], "Si_at_the_top": {"height_A": 0.42, "neighbours_A": {"N": [1.85, 1.89, 2.08], "Co": [2.05]}, "next_atom_beyond_those_A": 2.43, "Voronoi_volume_A3": 10.6, "Bader_charge_e": 1.88}, "top_over_its_two_ends_eV": {"r²SCAN": [0.62, 0.62]}, "top_over_the_lowest_form_eV": {"r²SCAN": 1.58}}, {"hop": 3, "between_forms": ["E", "H"], "atoms_that_move_A": [["Si", 2.12], ["Si", 1.27], ["Co", 1.03]], "Si_at_the_top": {"height_A": -0.75, "neighbours_A": {"Co": [2.19, 2.3], "Si": [2.23, 2.3, 2.31, 2.5]}, "next_atom_beyond_those_A": 2.78, "Voronoi_volume_A3": 13.8, "Bader_charge_e": 0.12}, "top_over_its_two_ends_eV": {"r²SCAN": [1.77, 1.13]}, "top_over_the_lowest_form_eV": {"r²SCAN": 2.43}}], "lowest_route_along_[-101]": {"hops_in_a_repeat": 5, "repeat_A": {"[-101]": 3.76, "[1-21]": 6.51}, "highest_hop": 3, "migration_barrier_eV": {"r²SCAN": 2.43, "PBEsol": 2.32, "RPBE": 2.05}}, "lowest_route_along_[1-21]": {"hops_in_a_repeat": 5, "repeat_A": {"[-101]": 3.76, "[1-21]": 6.51}, "highest_hop": 3, "migration_barrier_eV": {"r²SCAN": 2.43, "PBEsol": 2.32, "RPBE": 2.05}}}], "result": {"in the perfect crystal": {"migration_barrier_eV": {"r²SCAN": 3.03, "PBEsol": 2.79, "RPBE": 2.61}}, "along [-101]": {"migration_barrier_eV": {"r²SCAN": 2.43, "PBEsol": 2.32, "RPBE": 2.05}}, "along [1-21]": {"migration_barrier_eV": {"r²SCAN": 2.43, "PBEsol": 2.32, "RPBE": 2.05}}, "segregation_energy_eV_negative_if_bound": {"r²SCAN": -0.67, "PBEsol": -0.66, "RPBE": -0.59}, "easiest_top_over_the_lowest_state_in_the_perfect_crystal_eV": {"r²SCAN": 1.75, "PBEsol": 1.66, "RPBE": 1.47}, "easiest_direction_less_the_perfect_crystal_eV": {"r²SCAN": -0.6, "PBEsol": -0.47, "RPBE": -0.56}, "agreement": "The methods agree on the sign. In r²SCAN, PBEsol and RPBE the migration barrier is lower along the interface. They span 0.13 eV, or 22% of the largest.", "with_the_segregation_energy_counted": {"about": "That difference plus the segregation energy is the change in the activation energy of the flux that this defect carries, while it's dilute and in equilibrium with the perfect crystal. A strongly bound one soon fills its sites, and then gains less. Another defect may carry more.", "easiest_direction_less_the_perfect_crystal_eV": {"r²SCAN": -1.28, "PBEsol": -1.13, "RPBE": -1.14}, "agreement": "The methods agree on the sign. In r²SCAN, PBEsol and RPBE that flux has a lower activation energy along the interface. They span 0.15 eV, or 12% of the largest."}, "log10_rates": {"about": "The common logarithm of (kT/h) exp(−E/kT), per second, with that migration barrier as E. The prefactor is assumed, and entropies and correlation are left out, so it may be off by a few powers of ten. It's for a defect that is already there.", "at_100_C": {"easiest direction": {"r²SCAN": -19.9, "PBEsol": -18.4, "RPBE": -14.8, "spread": 5.1}, "perfect crystal": {"r²SCAN": -28.0, "PBEsol": -24.8, "RPBE": -22.4, "spread": 5.6}}, "at_400_C": {"easiest direction": {"r²SCAN": -5.0, "PBEsol": -4.2, "RPBE": -2.2, "spread": 2.8}, "perfect crystal": {"r²SCAN": -9.5, "PBEsol": -7.7, "RPBE": -6.4, "spread": 3.1}}}}, "structures": {"of": "the Si interstitial, at the interface, relaxed in r²SCAN", "cell_A": [[7.5171, 0.0, 0.0], [-3.7586, 6.51, 0.0], [3.7586, -2.17, 27.2728]], "interface_at_z_A": 13.64, "symbols": "Co Co Co Co N N N N N N N N Si Si Si Si Si Si Si Si Si Si Si Si Si Si Co Co Co Co Co Co Co Co Co Co Co Co Co Co Co Co N N N N N N N N N N N N N N N N N N N N N N N N Si Si Si Si Si Si Si Si Si Si Si Si Si Si Si Si Si Si Si Si Si Si Si Si Si Si Si Si Si Si Si Si Si Si Si Si Si Si Si Si Si Si Si Si Si Si Si Si Si Si Si", "lowest_form_A": [[-0.0, 4.34, 27.21], [9.51, 0.84, 27.04], [7.25, -2.15, 27.04], [5.78, 1.31, 27.04], [-0.0, 4.34, 23.22], [6.12, 1.93, 23.26], [2.78, 4.34, 23.26], [2.37, 0.25, 23.26], [3.76, 2.17, 24.77], [8.94, -1.88, 24.66], [8.43, 2.18, 24.66], [5.17, -0.29, 24.66], [5.54, -0.91, 26.28], [3.76, 2.17, 26.64], [9.3, -1.26, 26.28], [7.71, 2.17, 26.28], [0.17, 2.18, 0.62], [-1.96, 5.28, 0.62], [3.76, 2.17, 0.52], [1.78, 5.57, 0.62], [7.67, 2.65, 23.22], [5.14, -1.19, 23.22], [9.73, -1.46, 23.22], [3.59, 3.98, 24.78], [2.27, 1.12, 24.78], [5.4, 1.41, 24.78], [-1.88, 5.38, 2.88], [0.05, 2.18, 2.84], [1.83, 5.47, 2.88], [3.76, 2.15, 2.88], [0.0, 4.3, 6.0], [1.85, 1.11, 5.98], [3.76, 4.34, 5.88], [5.68, 1.11, 5.99], [1.88, 3.3, 9.0], [3.69, 0.01, 9.09], [5.7, 3.18, 9.01], [7.52, 0.03, 8.97], [0.02, 2.18, 7.49], [5.5, -0.83, 12.15], [0.33, 2.15, 12.18], [5.46, 5.15, 12.15], [-0.01, 4.34, 14.45], [6.12, 1.88, 14.56], [2.82, 4.36, 14.57], [2.32, 0.26, 14.56], [3.75, 2.17, 15.96], [5.15, 4.56, 15.94], [0.98, 2.17, 15.94], [5.13, -0.24, 15.94], [-0.0, 4.34, 17.39], [6.14, 1.93, 17.42], [2.77, 4.36, 17.43], [2.35, 0.22, 17.42], [3.75, 2.17, 18.88], [5.12, 4.57, 18.86], [0.99, 2.15, 18.86], [5.15, -0.22, 18.86], [-0.0, 4.34, 20.31], [6.14, 1.94, 20.34], [2.76, 4.35, 20.34], [2.36, 0.22, 20.34], [3.75, 2.17, 21.81], [5.13, 4.58, 21.78], [0.98, 2.15, 21.78], [5.16, -0.23, 21.78], [3.7, 0.02, 2.09], [1.92, 3.3, 2.1], [7.51, -0.01, 2.19], [5.64, 3.2, 2.1], [1.9, 1.06, 3.64], [0.0, 4.33, 3.65], [5.66, 1.12, 3.65], [3.73, 4.34, 3.62], [1.87, 5.44, 5.17], [3.76, 2.15, 5.16], [-1.86, 5.43, 5.17], [0.01, 2.18, 5.08], [3.75, 0.0, 6.72], [1.96, 3.31, 6.66], [7.52, -0.09, 6.66], [5.56, 3.3, 6.67], [3.79, 4.35, 8.19], [5.55, 1.01, 8.26], [-0.0, 4.44, 8.29], [1.94, 1.06, 8.25], [1.87, 5.51, 9.77], [3.76, 2.2, 9.71], [-1.96, 5.36, 9.78], [0.11, 2.12, 9.88], [5.82, 3.12, 11.24], [7.52, -0.01, 11.3], [1.89, 3.47, 11.24], [3.55, -0.1, 11.29], [3.5, 4.48, 12.96], [3.76, 2.18, 12.22], [0.0, 4.33, 12.6], [1.87, 0.77, 12.94], [0.18, 2.53, 14.44], [5.22, -1.12, 14.44], [5.86, 5.07, 14.44], [3.59, 3.86, 15.99], [2.37, 1.18, 15.99], [5.3, 1.46, 15.99], [0.19, 2.64, 17.41], [5.13, -1.16, 17.41], [5.94, 5.02, 17.41], [3.55, 3.87, 18.89], [2.38, 1.14, 18.89], [5.33, 1.49, 18.89], [7.71, 2.64, 20.32], [5.13, -1.15, 20.32], [9.7, -1.49, 20.32], [3.57, 3.87, 21.8], [2.38, 1.16, 21.8], [5.32, 1.48, 21.8], [5.91, 1.22, 12.94]], "top_of_the_easiest_route_A": [[-0.0, 4.34, 27.21], [9.51, 0.84, 27.04], [7.25, -2.15, 27.04], [5.78, 1.31, 27.04], [-0.0, 4.34, 23.22], [6.12, 1.93, 23.26], [2.78, 4.34, 23.26], [2.37, 0.25, 23.26], [3.76, 2.17, 24.77], [8.94, -1.88, 24.66], [8.43, 2.18, 24.66], [5.17, -0.29, 24.66], [5.54, -0.91, 26.28], [3.76, 2.17, 26.64], [9.3, -1.26, 26.28], [7.71, 2.17, 26.28], [0.17, 2.18, 0.62], [-1.96, 5.28, 0.62], [3.76, 2.17, 0.52], [1.78, 5.57, 0.62], [7.67, 2.65, 23.22], [5.14, -1.19, 23.22], [9.73, -1.46, 23.22], [3.59, 3.98, 24.78], [2.27, 1.12, 24.78], [5.4, 1.41, 24.78], [-1.91, 5.37, 2.85], [0.04, 2.17, 2.84], [1.84, 5.46, 2.84], [3.75, 2.16, 2.82], [-0.01, 4.32, 5.88], [1.89, 1.1, 5.86], [3.74, 4.3, 5.88], [5.61, 1.08, 5.84], [1.86, 3.27, 9.08], [3.7, -0.04, 8.91], [5.65, 3.2, 8.95], [7.54, 0.02, 8.74], [3.76, 1.94, 12.0], [5.6, -1.54, 11.48], [0.05, 1.82, 12.29], [5.29, 5.17, 12.2], [0.05, 4.44, 14.27], [6.04, 2.28, 14.8], [2.71, 4.16, 14.59], [2.37, 0.29, 14.59], [3.74, 2.17, 16.08], [5.09, 4.66, 15.94], [0.95, 2.17, 15.98], [5.21, -0.19, 16.03], [-0.02, 4.37, 17.36], [6.14, 1.97, 17.53], [2.75, 4.36, 17.46], [2.34, 0.24, 17.46], [3.75, 2.18, 18.93], [5.12, 4.58, 18.87], [1.0, 2.18, 18.89], [5.14, -0.2, 18.91], [-0.01, 4.35, 20.32], [6.15, 1.94, 20.39], [2.76, 4.36, 20.36], [2.35, 0.22, 20.36], [3.75, 2.17, 21.82], [5.13, 4.58, 21.78], [0.99, 2.16, 21.79], [5.15, -0.22, 21.79], [3.7, 0.01, 2.08], [1.91, 3.29, 2.09], [7.51, -0.01, 2.18], [5.64, 3.2, 2.08], [1.89, 1.06, 3.59], [-0.01, 4.33, 3.6], [5.64, 1.11, 3.58], [3.72, 4.33, 3.6], [1.86, 5.41, 5.13], [3.75, 2.16, 5.11], [-1.89, 5.41, 5.13], [-0.01, 2.16, 5.12], [3.74, -0.02, 6.61], [1.87, 3.25, 6.69], [7.51, -0.01, 6.52], [5.63, 3.24, 6.63], [3.78, 4.29, 8.14], [5.6, 1.09, 8.09], [-0.03, 4.29, 8.14], [1.89, 1.13, 8.13], [1.89, 5.49, 9.37], [3.75, 2.09, 9.7], [-1.9, 5.37, 9.68], [-0.02, 2.1, 9.71], [5.58, 3.1, 11.16], [7.51, -0.16, 10.87], [1.84, 2.8, 11.31], [3.74, -0.16, 11.19], [3.46, 3.94, 12.94], [5.44, 1.84, 13.26], [-0.05, 4.18, 12.4], [2.07, 0.81, 12.93], [0.18, 2.59, 14.48], [5.28, -1.1, 14.57], [5.84, 5.13, 14.42], [3.57, 3.86, 16.02], [2.36, 1.19, 16.02], [5.3, 1.54, 16.12], [0.18, 2.67, 17.44], [5.13, -1.14, 17.47], [5.92, 5.05, 17.41], [3.55, 3.88, 18.91], [2.38, 1.16, 18.91], [5.32, 1.5, 18.96], [7.72, 2.65, 20.34], [5.12, -1.14, 20.35], [9.69, -1.49, 20.33], [3.57, 3.87, 21.81], [2.38, 1.16, 21.81], [5.32, 1.48, 21.82], [6.54, -0.16, 12.88]]}, "notes_on_the_results": {"doubts": ["For the Si interstitial, at the interface: its lowest form has an atom on another element's site, and might come apart.", "For the Si interstitial, in the perfect crystal: its lowest form has an atom on another element's site, and might come apart.", "This cell is only 7.5 Å wide, so its energies depend on the coverage. "]}, "run_times": ["search for forms and paths on the learned potential PET-MAD (117 atoms): 1,817 s on 16 vCPUs (Intel Xeon).", "r²SCAN relaxations of forms, paths and saddles in the DFT code, 17 runs (97 to 117 atoms): 63 to 1,229 s each on 8 vCPUs (AMD EPYC, Intel Xeon).", "search for forms and paths on the learned potential PET-MAD, 8 runs (97 to 117 atoms): 2 to 1,498 s each on 8 vCPUs (AMD EPYC, Intel Xeon).", "r²SCAN single point, with a search for lower electronic states, in the DFT code, 18 runs (96 to 117 atoms): 333 to 1,228 s each on 8 vCPUs (AMD EPYC, Intel Xeon).", "PBEsol stresses of the perfect crystal, for its lattice, in the DFT code (3 atoms): 6 s on 16 vCPUs (AMD EPYC).", "PBEsol single point, with a search for lower electronic states, in the DFT code, 6 runs (96 to 117 atoms): 216 to 516 s each on 8 vCPUs (AMD EPYC).", "RPBE stresses of the perfect crystal, for its lattice, in the DFT code (3 atoms): 6 s on 16 vCPUs (AMD EPYC).", "RPBE single point, with a search for lower electronic states, in the DFT code, 6 runs (96 to 117 atoms): 174 to 486 s each on 8 vCPUs (AMD EPYC, Intel Xeon)."]}